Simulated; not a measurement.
{"series": "Wet etching by water, helped by ethylenediamine, with 3 further water molecules: Si–N(SiH₃)₂, with NH₂ or F on the centre", "what_changes": "the number of F groups on the centre", "about": "These values are gathered from the members' own records, and the series may have further members that aren't given here. A pair of members is compared in the methods that have both. The methods disagree on it if two put it in opposite orders, each by more than any stated margin, and it's otherwise too close to tell if one is within that margin. Signs are counted likewise. A percentage is null where the mean size is within the margin. Agreement between methods doesn't show that they're right.", "quantities": [{"quantity": "the free-energy barrier at 25 °C, in kJ/mol, as the largest rise from the separate reactants, their complex or an intermediate", "methods_and_checks": ["Each cluster is a free molecule, whose name gives the bond that breaks after a dash, or as atoms 1 and 2 of its SMILES, and one step's rate isn't a film's etch rate. The functionals' values are def2-TZVPD single points by PySCF 2.15.1, in SMD water unless another continuum is named, on B3LYP-D4's structures, which a learned potential proposed, and with B3LYP-D4's vibrations. Any CCSD(T) is Psi4 1.11's DLPNO, with MP2's correction to the basis limit and ωB97M-V's solvation. The separate reactants are the cluster alone, and the etchant with its waters, each at 1 mol/L but for water, which is pure. Every method's barrier is along the path whose top is the lowest found by ωB97M-V, though it may start from a minimum beside that path, and every method's highest free energy is on that same path, which needn't be the lowest by the other methods. These calculations missed their check against measurements. ωB97M-V's barriers are 13 kJ/mol (17%) off on average for molecules in water, and order 49 of 53 clearly different pairs rightly, but its differences are about as far off as the measured ones are large. Against films' etch rates it's 27 kJ/mol (30%) off for Si, Ge and their compounds, and 44 (54%) too low for metals' oxides. It orders only 24 of 35 clear pairs of films rightly, and wrongly makes nitride faster than silica in dilute HF, and Ge slower than Si in H₂O₂.", "Water's own path also runs in such a bath, so a barrier above water's doesn't mean that this etchant slows the step."]}, {"quantity": "the path's highest free energy above the separate reactants at 25 °C, in kJ/mol", "methods_and_checks": ["Each cluster is a free molecule, whose name gives the bond that breaks after a dash, or as atoms 1 and 2 of its SMILES, and one step's rate isn't a film's etch rate. The functionals' values are def2-TZVPD single points by PySCF 2.15.1, in SMD water unless another continuum is named, on B3LYP-D4's structures, which a learned potential proposed, and with B3LYP-D4's vibrations. Any CCSD(T) is Psi4 1.11's DLPNO, with MP2's correction to the basis limit and ωB97M-V's solvation. The separate reactants are the cluster alone, and the etchant with its waters, each at 1 mol/L but for water, which is pure. Every method's barrier is along the path whose top is the lowest found by ωB97M-V, though it may start from a minimum beside that path, and every method's highest free energy is on that same path, which needn't be the lowest by the other methods. These calculations missed their check against measurements. ωB97M-V's barriers are 13 kJ/mol (17%) off on average for molecules in water, and order 49 of 53 clearly different pairs rightly, but its differences are about as far off as the measured ones are large. Against films' etch rates it's 27 kJ/mol (30%) off for Si, Ge and their compounds, and 44 (54%) too low for metals' oxides. It orders only 24 of 35 clear pairs of films rightly, and wrongly makes nitride faster than silica in dilute HF, and Ge slower than Si in H₂O₂.", "Water's own path also runs in such a bath, so a barrier above water's doesn't mean that this etchant slows the step."], "members": [{"member": "Si(NH₂)₃–N(SiH₃)₂", "ωB97M-V": 79.2, "PBE0-D3(BJ)": 69.4, "r²SCAN-D4": 59.3, "LC-ωPBE-D3(BJ)": 79.3, "ωB97M-V in C-PCM": 84.2}, {"member": "SiF₃–N(SiH₃)₂", "ωB97M-V": 27.0, "PBE0-D3(BJ)": 31.6, "r²SCAN-D4": 26.8, "LC-ωPBE-D3(BJ)": 30.4, "ωB97M-V in C-PCM": 29.6}], "agreement": {"margin": 4.0, "all methods": {"on_each_member's_sign": {"agree": 2, "disagree": 0}, "on_each_pair's_order": {"agree": 1, "disagree": 0}}, "PBE0-D3(BJ) against ωB97M-V": {"on_each_member's_sign": {"agree": 2, "disagree": 0}, "on_each_pair's_order": {"agree": 1, "disagree": 0}, "mean_difference": -2.6, "mean_absolute_difference_as_percent_of_the_mean_size": 13.6, "mean_absolute_difference_in_changes_between_members_as_percent_of_their_mean_size": 27.6}, "r²SCAN-D4 against ωB97M-V": {"on_each_member's_sign": {"agree": 2, "disagree": 0}, "on_each_pair's_order": {"agree": 1, "disagree": 0}, "mean_difference": -10.1, "mean_absolute_difference_as_percent_of_the_mean_size": 18.9, "mean_absolute_difference_in_changes_between_members_as_percent_of_their_mean_size": 37.7}, "LC-ωPBE-D3(BJ) against ωB97M-V": {"on_each_member's_sign": {"agree": 2, "disagree": 0}, "on_each_pair's_order": {"agree": 1, "disagree": 0}, "mean_difference": 1.75, "mean_absolute_difference_as_percent_of_the_mean_size": 3.3, "mean_absolute_difference_in_changes_between_members_as_percent_of_their_mean_size": 6.3}, "ωB97M-V in C-PCM against ωB97M-V": {"on_each_member's_sign": {"agree": 2, "disagree": 0}, "on_each_pair's_order": {"agree": 1, "disagree": 0}, "mean_difference": 3.8, "mean_absolute_difference_as_percent_of_the_mean_size": 7.2, "mean_absolute_difference_in_changes_between_members_as_percent_of_their_mean_size": 4.6}}}]}